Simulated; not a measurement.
{"material": "R-3m CuAlO₂(01-12) on F-43m TiCoSb(110)", "family": "junctions of semiconductors and insulators", "design": {"substrate": "TiCoSb", "film": "CuAlO2", "fit": 1}, "method": "One abrupt interface between two stoichiometric slabs in vacuum, at 0 K, with the film strained to the substrate. Indices are on the axes of each space group's standard setting. Each crystal was relaxed beforehand in r²SCAN+rVV10 in VASP. The learned potential PET-MAD ranked its faces and endings, and with D3 chose the arrangement, and but for magnetic metals and some other magnets set the film's thinning and inner displacements and each slab's far face, which DFT holds as they are. r²SCAN+rVV10 in our DFT code (PAW, 480 eV, dipole correction) relaxed up to 6 Å on each side of the interface, and the same atoms of each slab alone, for up to three pairs of endings. The values are those of the pair with the highest work of separation less the cost of its two cuts, which is the potential's less what the bare slabs gain in DFT. Band edges are those of the unstrained bulk crystals in HSE06, plus any spin–orbit shift from r²SCAN in VASP, lined up by the atoms' potentials in each slab's middle, and followed to the interface along any field there.", "check_against_measurements": {"summary": "The valence offsets were compared with published measurements on 103 pairs, whatever face was measured, and the conduction offsets on 40, many of them derived from measured gaps. They were 0.91 and 0.93 eV off (root mean square). Half of the valence offsets were within 0.38 eV, but 19 missed by over 1 eV, and the worst by 3.9 eV. Sorted afterwards, those with a face that is said to be made neutral by a partly filled plane, or with a warning of a field, did no better than predicting no change, and those with a gap of over 6 eV were about 1.2 eV off. The work and the dipole are unchecked. About a fifth of the library was added after this comparison: most of its magnets, ordered alloys and semimetals, every crystal of over 24 atoms, and those with Pr, Nd or a noble gas.", "properties": {"valence offset": {"bar": "missed, with a mean error in a change of 0.92 eV, against a bar of 0.35 and 1.76 for predicting no change", "least_change_taken_as_resolved": "0.95 eV"}, "conduction offset": {"bar": "missed, with a mean error in a change of 0.70 eV, against a bar of 0.35 and 1.42 for predicting no change", "least_change_taken_as_resolved": "0.95 eV"}}}, "known_limit": "Our DFT code often warns that a k-mesh, which is shifted off Γ, lacks the crystal's symmetry. For 107 bulk crystals with that warning, the HSE06 gaps were within 0.1 eV of VASP's. Its effect on the slabs is untested.", "warnings": ["Nothing tests how far the two crystals would react in time, or whether this interface could be grown. Other faces, endings or oxygen contents can give very different values."], "caution": "Some of these results are doubtful; see the notes after them.", "substrate": {"formula": "TiCoSb", "space_group": "F-43m", "lattice_lengths_A": [5.84, 5.84, 5.84], "face": "(110)", "cells_in_the_ending": 1, "outer_planes_before_relaxing": "TiCoSb, TiCoSb at 2.1 Å", "on_the_relaxed_bare_face": "each element's outermost atom lies at a depth of 0.0 Å for Sb, 0.4 Å for Ti and 0.4 Å for Co", "hse06_gap_eV": 1.4, "r2scan_rvv10_gap_without_spin_orbit_coupling_eV": 1.21, "spin_orbit_coupling_included": true, "bare_ionisation_energy_eV": 4.84, "bare_electron_affinity_eV": 3.44}, "film": {"formula": "CuAlO2", "space_group": "R-3m", "lattice_lengths_A": [2.834, 2.834, 16.945], "face": "(01-12)", "cells_in_the_ending": 1, "outer_planes_before_relaxing": "O, CuAl at 0.5 Å, O at 1.0 Å, O at 2.4 Å", "on_the_relaxed_bare_face": "each element's outermost atom lies at a depth of 0.0 Å for O, 0.5 Å for Cu and 0.6 Å for Al", "note": "The lattice lengths are the unstrained crystal's, and the bare levels the strained film's.", "hse06_gap_eV": 3.5, "r2scan_rvv10_gap_without_spin_orbit_coupling_eV": 2.24, "spin_orbit_coupling_included": true, "bare_ionisation_energy_eV": 6.06, "bare_electron_affinity_eV": 2.57}, "fit": "3 cells of CuAlO₂(01-12) on 2 of TiCoSb(110), with [01-1-1] along [001], in 48.2 Å² and 162 atoms; the film is strained by −0.7% and −2.9% in the plane and +1.2% along its normal", "values": {"valence_offset_eV": -1.63, "conduction_offset_eV": 0.46, "work_of_separation_J_per_m2": 1.72, "shortest_distance_across_A": 2.08, "interface_dipole_eV": -0.41, "alignment": "straddling (type I), with the lower conduction edge in TiCoSb and the higher valence edge in TiCoSb"}, "standard_errors": {}, "definitions": {"valence_offset_eV": "The film's valence edge less the substrate's.", "conduction_offset_eV": "The film's conduction edge less the substrate's.", "work_of_separation_J_per_m2": "The energy to part the interface into two relaxed slabs, with the film still strained.", "shortest_distance_across_A": "The shortest distance between an atom of the substrate and one of the film.", "interface_dipole_eV": "How far joining raises the film's levels against the substrate's, from where a common vacuum level puts them."}, "search": ["the learned potential PET-MAD, with D3's dispersion, relaxed 32 placings, and has a work of separation of 1.75 J/m² for this one", "TiCoSb ends, before relaxing and in one cell of its face, in TiCoSb, TiCoSb at 2.1 Å", "CuAlO₂ ends, before relaxing and in one cell of its face, in O, CuAl at 0.5 Å, O at 1.0 Å, O at 2.4 Å"], "other_endings": [], "bonding": "shortest distance across 2.08 Å (O–Ti, the film's atom first); contacts within 1.17 times their covalent radii and 0.7 Å of both atoms' shortest: O–Ti 4.1 per nm² at 2.08–2.09 Å, Cu–Co 6.2 per nm² at 2.58–2.89 Å, Cu–Sb 4.1 per nm² at 2.84–2.85 Å, Al–Sb 4.1 per nm² at 2.96–2.97 Å", "structure": {"cell_A": [[0.0, 5.84, 0.0], [-8.258, 0.0, 0.0], [0.0, 0.0, 53.76]], "symbols": "Ti Co Sb Ti Co Sb Ti Co Sb Ti Co Sb Ti Co Sb Ti Co Sb Ti Co Sb Ti Co Sb Ti Co Sb Ti Co Sb Ti Co Sb Ti Co Sb Ti Co Sb Ti Co Sb Ti Co Sb Ti Co Sb Ti Co Sb Ti Co Sb Ti Co Sb Ti Co Sb Ti Co Sb Ti Co Sb O Cu Al O O Cu Al O O Cu Al O O Cu Al O O Cu Al O O Cu Al O O Cu Al O O Cu Al O O Cu Al O O Cu Al O O Cu Al O O Cu Al O O Cu Al O O Cu Al O O Cu Al O O Cu Al O O Cu Al O O Cu Al O O Cu Al O O Cu Al O O Cu Al O O Cu Al O O Cu Al O O Cu Al O", "substrate_atoms": 66, "positions_from_the_learned_potential_A": [[-4.13, 5.75, 6.92], [-2.07, 4.3, 6.95], [-4.13, 2.81, 6.61], [-2.06, 2.92, 8.77], [-4.13, 1.41, 8.83], [-2.07, 5.84, 8.88], [-4.13, 5.83, 10.91], [-2.07, 4.37, 10.92], [-4.13, 2.91, 10.87], [-2.06, 2.92, 12.95], [-4.13, 1.46, 12.95], [-2.06, 0.0, 12.95], [-4.13, 0.0, 15.01], [-2.06, 4.38, 15.01], [-4.13, 2.92, 15.01], [-2.06, 2.92, 17.08], [-4.13, 1.46, 17.08], [-2.06, 0.0, 17.08], [-4.13, 0.0, 19.14], [-2.06, 4.38, 19.14], [-4.13, 2.92, 19.14], [-2.06, 2.92, 21.21], [-4.13, 1.46, 21.21], [-2.06, 0.0, 21.21], [-4.13, 5.83, 23.25], [-2.07, 4.37, 23.24], [-4.13, 2.91, 23.26], [-2.06, 2.9, 25.34], [-4.12, 1.42, 25.3], [-2.06, 5.83, 25.28], [-4.05, 5.73, 27.38], [-2.06, 4.29, 27.21], [-4.19, 2.82, 27.39], [-0.0, 5.75, 6.92], [-6.2, 4.3, 6.95], [-0.0, 2.81, 6.61], [-6.19, 2.92, 8.77], [-0.0, 1.41, 8.83], [-6.2, 5.84, 8.88], [-8.26, 5.83, 10.91], [-6.2, 4.37, 10.92], [-0.0, 2.91, 10.87], [-6.19, 2.92, 12.95], [0.0, 1.46, 12.95], [-6.19, 0.0, 12.95], [0.0, 0.0, 15.01], [-6.19, 4.38, 15.01], [0.0, 2.92, 15.01], [-6.19, 2.92, 17.08], [0.0, 1.46, 17.08], [-6.19, 0.0, 17.08], [0.0, 0.0, 19.14], [-6.19, 4.38, 19.14], [0.0, 2.92, 19.14], [-6.19, 2.92, 21.21], [0.0, 1.46, 21.21], [-6.19, 0.0, 21.21], [-8.25, 5.83, 23.25], [-6.19, 4.38, 23.25], [-0.0, 2.91, 23.26], [-6.19, 2.96, 25.31], [-0.01, 1.42, 25.3], [-6.19, 0.04, 25.31], [-0.08, 5.72, 27.38], [-6.2, 4.38, 27.23], [-8.19, 2.81, 27.39], [-4.79, 1.33, 47.15], [-4.79, 3.1, 46.65], [-3.42, 0.35, 46.56], [-4.79, 4.91, 46.19], [-3.42, 0.63, 44.72], [-3.42, 2.41, 44.22], [-4.79, 5.31, 44.25], [-3.42, 4.17, 43.72], [-4.79, 5.79, 42.39], [-4.79, 1.73, 41.86], [-3.42, 4.65, 41.86], [-4.79, 3.5, 41.33], [-3.42, 5.12, 40.0], [-3.42, 1.05, 39.47], [-4.79, 3.97, 39.47], [-3.42, 2.82, 38.94], [-4.79, 4.44, 37.62], [-4.79, 0.37, 37.09], [-3.42, 3.29, 37.09], [-4.79, 2.14, 36.56], [-3.42, 3.76, 35.23], [-3.42, 5.53, 34.7], [-4.79, 2.61, 34.7], [-3.42, 1.46, 34.16], [-4.79, 3.1, 32.83], [-4.8, 4.87, 32.31], [-3.42, 1.95, 32.33], [-4.8, 0.8, 31.76], [-3.38, 2.41, 30.48], [-3.32, 4.15, 29.67], [-4.81, 1.31, 29.94], [-3.43, 0.21, 29.3], [-7.55, 1.33, 47.15], [-7.55, 3.1, 46.65], [-6.17, 0.35, 46.56], [-7.55, 4.91, 46.19], [-6.17, 0.63, 44.72], [-6.17, 2.41, 44.22], [-7.55, 5.31, 44.25], [-6.17, 4.17, 43.72], [-7.55, 5.79, 42.39], [-7.55, 1.73, 41.86], [-6.17, 4.65, 41.86], [-7.55, 3.5, 41.33], [-6.17, 5.12, 40.0], [-6.17, 1.05, 39.47], [-7.55, 3.97, 39.47], [-6.17, 2.82, 38.94], [-7.55, 4.44, 37.62], [-7.55, 0.37, 37.09], [-6.17, 3.29, 37.09], [-7.55, 2.14, 36.56], [-6.17, 3.76, 35.23], [-6.17, 5.53, 34.7], [-7.55, 2.61, 34.7], [-6.17, 1.46, 34.15], [-7.55, 3.1, 32.84], [-7.54, 4.87, 32.31], [-6.17, 1.97, 32.31], [-7.54, 0.8, 31.76], [-6.17, 2.49, 30.44], [-6.17, 4.27, 29.79], [-7.53, 1.31, 29.94], [-6.17, 0.25, 29.29], [-2.04, 1.33, 47.15], [-2.04, 3.1, 46.65], [-0.66, 0.35, 46.56], [-2.04, 4.91, 46.19], [-0.66, 0.63, 44.72], [-0.66, 2.41, 44.22], [-2.04, 5.31, 44.25], [-0.66, 4.17, 43.72], [-2.04, 5.79, 42.39], [-2.04, 1.73, 41.86], [-0.66, 4.65, 41.86], [-2.04, 3.5, 41.33], [-0.66, 5.12, 40.0], [-0.66, 1.05, 39.47], [-2.04, 3.97, 39.47], [-0.66, 2.82, 38.94], [-2.04, 4.44, 37.62], [-2.04, 0.37, 37.09], [-0.66, 3.29, 37.09], [-2.04, 2.14, 36.56], [-0.66, 3.76, 35.23], [-0.66, 5.53, 34.7], [-2.04, 2.61, 34.7], [-0.66, 1.46, 34.16], [-2.04, 3.08, 32.85], [-2.04, 4.84, 32.34], [-0.66, 1.95, 32.32], [-2.04, 0.75, 31.8], [-0.7, 2.41, 30.48], [-0.76, 4.15, 29.68], [-2.04, 1.19, 30.02], [-0.65, 0.21, 29.3]], "relaxed_positions_A": [[-4.13, 5.75, 6.92], [-2.07, 4.3, 6.95], [-4.13, 2.81, 6.61], [-2.06, 2.92, 8.77], [-4.13, 1.41, 8.83], [-2.07, 5.84, 8.88], [-4.13, 5.83, 10.91], [-2.07, 4.37, 10.92], [-4.13, 2.91, 10.87], [-2.06, 2.92, 12.95], [-4.13, 1.46, 12.95], [-2.06, 0.0, 12.95], [-4.13, 0.0, 15.01], [-2.06, 4.38, 15.01], [-4.13, 2.92, 15.01], [-2.06, 2.92, 17.08], [-4.13, 1.46, 17.08], [-2.06, 0.0, 17.08], [-4.13, 0.0, 19.14], [-2.06, 4.38, 19.14], [-4.13, 2.92, 19.14], [-2.06, 2.92, 21.21], [-4.13, 1.46, 21.21], [-2.06, 0.0, 21.21], [-4.12, 5.84, 23.26], [-2.07, 4.39, 23.27], [-4.12, 2.92, 23.28], [-2.06, 2.95, 25.41], [-4.12, 1.44, 25.33], [-2.07, 5.86, 25.33], [-4.15, 5.74, 27.36], [-2.06, 4.27, 27.26], [-4.21, 2.81, 27.45], [-0.0, 5.75, 6.92], [-6.2, 4.3, 6.95], [-0.0, 2.81, 6.61], [-6.19, 2.92, 8.77], [-0.0, 1.41, 8.83], [-6.2, 5.84, 8.88], [-8.26, 5.83, 10.91], [-6.2, 4.37, 10.92], [-0.0, 2.91, 10.87], [-6.19, 2.92, 12.95], [0.0, 1.46, 12.95], [-6.19, 0.0, 12.95], [0.0, 0.0, 15.01], [-6.19, 4.38, 15.01], [0.0, 2.92, 15.01], [-6.19, 2.92, 17.08], [0.0, 1.46, 17.08], [-6.19, 0.0, 17.08], [0.0, 0.0, 19.14], [-6.19, 4.38, 19.14], [0.0, 2.92, 19.14], [-6.19, 2.92, 21.21], [0.0, 1.46, 21.21], [-6.19, 0.0, 21.21], [-8.27, 5.84, 23.26], [-6.19, 4.38, 23.26], [-0.01, 2.92, 23.28], [-6.19, 3.0, 25.34], [-0.01, 1.44, 25.33], [-6.19, 0.07, 25.27], [0.02, 5.73, 27.36], [-6.19, 4.43, 27.24], [-8.17, 2.8, 27.45], [-4.79, 1.22, 47.14], [-4.79, 3.0, 46.64], [-3.41, 0.24, 46.55], [-4.79, 4.8, 46.18], [-3.41, 0.53, 44.71], [-3.41, 2.3, 44.22], [-4.79, 5.2, 44.24], [-3.41, 4.07, 43.71], [-4.79, 5.69, 42.38], [-4.79, 1.62, 41.85], [-3.41, 4.54, 41.85], [-4.79, 3.39, 41.32], [-3.41, 5.01, 40.0], [-3.41, 0.94, 39.46], [-4.79, 3.86, 39.46], [-3.41, 2.71, 38.93], [-4.79, 4.33, 37.61], [-4.79, 0.26, 37.08], [-3.41, 3.18, 37.08], [-4.79, 2.03, 36.55], [-3.41, 3.65, 35.22], [-3.41, 5.42, 34.69], [-4.79, 2.5, 34.69], [-3.42, 1.35, 34.16], [-4.79, 3.01, 32.84], [-4.8, 4.77, 32.26], [-3.42, 1.85, 32.32], [-4.8, 0.72, 31.74], [-3.37, 2.34, 30.48], [-3.35, 4.13, 29.82], [-4.79, 1.26, 29.9], [-3.41, 0.13, 29.3], [-7.54, 1.22, 47.14], [-7.54, 3.0, 46.64], [-6.17, 0.24, 46.55], [-7.54, 4.8, 46.18], [-6.17, 0.53, 44.71], [-6.17, 2.3, 44.22], [-7.54, 5.2, 44.24], [-6.17, 4.07, 43.71], [-7.54, 5.69, 42.38], [-7.54, 1.62, 41.85], [-6.17, 4.54, 41.85], [-7.54, 3.39, 41.32], [-6.17, 5.01, 40.0], [-6.17, 0.94, 39.46], [-7.54, 3.86, 39.46], [-6.17, 2.71, 38.93], [-7.54, 4.33, 37.61], [-7.54, 0.26, 37.08], [-6.17, 3.18, 37.08], [-7.54, 2.03, 36.55], [-6.17, 3.65, 35.22], [-6.17, 5.42, 34.69], [-7.54, 2.5, 34.69], [-6.17, 1.36, 34.15], [-7.54, 3.01, 32.84], [-7.54, 4.77, 32.26], [-6.17, 1.87, 32.3], [-7.53, 0.71, 31.74], [-6.17, 2.41, 30.44], [-6.17, 4.21, 29.81], [-7.54, 1.25, 29.9], [-6.16, 0.17, 29.24], [-2.04, 1.22, 47.14], [-2.04, 3.0, 46.64], [-0.66, 0.24, 46.55], [-2.04, 4.8, 46.18], [-0.66, 0.53, 44.71], [-0.66, 2.3, 44.22], [-2.04, 5.2, 44.24], [-0.66, 4.07, 43.71], [-2.04, 5.69, 42.38], [-2.04, 1.62, 41.85], [-0.66, 4.54, 41.85], [-2.04, 3.39, 41.32], [-0.66, 5.01, 40.0], [-0.66, 0.94, 39.46], [-2.04, 3.86, 39.46], [-0.66, 2.71, 38.93], [-2.04, 4.33, 37.61], [-2.04, 0.26, 37.08], [-0.66, 3.18, 37.08], [-2.04, 2.03, 36.55], [-0.66, 3.65, 35.22], [-0.66, 5.42, 34.69], [-2.04, 2.5, 34.69], [-0.66, 1.35, 34.16], [-2.04, 2.98, 32.86], [-2.04, 4.74, 32.3], [-0.65, 1.85, 32.32], [-2.04, 0.67, 31.8], [-0.7, 2.34, 30.48], [-0.73, 4.13, 29.82], [-2.04, 1.12, 30.01], [-0.66, 0.12, 29.31]], "largest_force_eV_per_A": 0.063}, "notes_on_the_results": {"warnings": ["Alone, the slab of TiCoSb has states deep in its gap, as a face that isn't fully reconstructed does. Its bare levels, the dipole and the work may therefore be far from a real surface's, and so may the line-up where the crystals hardly bond."]}, "run_times": ["structure search with the learned potential PET-MAD and D3 (162 atoms): 264 s on 16 vCPUs (Intel Xeon).", "r²SCAN+rVV10 potentials and edges of a bulk crystal in our DFT code, 2 runs (3 to 4 atoms): 5 to 10 s each on 16 vCPUs (AMD EPYC, Intel Xeon).", "HSE06 band edges of a bulk crystal in our DFT code, 2 runs (3 to 4 atoms): 6 to 9 s each on 16 vCPUs (AMD EPYC).", "r²SCAN+rVV10 relaxation of a slab in our DFT code, 3 runs (66 to 162 atoms): 109 to 1,195 s each on 16 vCPUs (AMD EPYC, Intel Xeon).", "r²SCAN+rVV10 single point of a slab in our DFT code, 3 runs (66 to 162 atoms): 57 to 378 s each on 16 vCPUs (AMD EPYC)."]}